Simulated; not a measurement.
{"series": "Adsorption of trimethylsilyl compounds, Me3SiX, on θ-TaN(0001), with a full layer of NH in the places of the next N", "what_changes": "the group X", "about": "These values are gathered from the members' own records, and the series may have further members that aren't given here. A pair of members is compared in the methods that have both. The methods disagree on it if two put it in opposite orders, each by more than any stated margin, and it's otherwise too close to tell if one is within that margin. Signs are counted likewise. A percentage is null where the mean size is within the margin. Agreement between methods doesn't show that they're right.", "quantities": [{"quantity": "adsorption energy, in eV", "methods_and_checks": ["Plane-wave PAW DFT, with one adsorbate in a periodic slab's cell. A learned potential proposed the poses, r²SCAN+rVV10 relaxed the best, and the other functionals took its lowest structure, which they relaxed again on metals and left as it was elsewhere, so another form may be lower in them. Each value is for the lowest structure found in which the adsorbate stays whole, counted from the clean slab and the free adsorbate, and is negative for binding. A member that reacted in every start, or in effect in its lowest structure, is missing. Reactions weren't searched for and no barrier was calculated, so a member with no remark on a lower product may be only metastable too. Members can also differ in their cell, as each one's coverage shows, and unlike surfaces in their slab's thickness and in how fully they're ended."], "members": [{"member": "SiHMe3", "note": "1.1 per nm²; no bond to the surface; its class is unchecked against measurements", "r²SCAN+rVV10": -0.45, "rev-vdW-DF2": -0.39, "vdW-DF2": -0.41}, {"member": "SiMe3Cl", "note": "1.1 per nm²; no bond to the surface; its class is unchecked against measurements", "r²SCAN+rVV10": -0.49, "rev-vdW-DF2": -0.41, "vdW-DF2": -0.44}, {"member": "SiMe3(NMe2)", "note": "1.1 per nm²; hydrogen-bonded; its class is unchecked against measurements", "r²SCAN+rVV10": -0.67, "rev-vdW-DF2": -0.58, "vdW-DF2": -0.61}, {"member": "SiMe3(NHSiMe3)", "note": "1.1 per nm²; no bond to the surface; its class is unchecked against measurements", "r²SCAN+rVV10": -0.78, "rev-vdW-DF2": -0.66, "vdW-DF2": -0.68}], "agreement": {"margin": 0.05, "all methods": {"on_each_member's_sign": {"agree": 4, "disagree": 0}, "on_each_pair's_order": {"agree": 5, "disagree": 0, "too_close_to_tell": 1}}, "rev-vdW-DF2 against r²SCAN+rVV10": {"on_each_member's_sign": {"agree": 4, "disagree": 0}, "on_each_pair's_order": {"agree": 5, "disagree": 0, "too_close_to_tell": 1}, "mean_difference": 0.0875, "mean_absolute_difference_as_percent_of_the_mean_size": 14.6, "mean_absolute_difference_in_changes_between_members_as_percent_of_their_mean_size": 16.2}, "vdW-DF2 against r²SCAN+rVV10": {"on_each_member's_sign": {"agree": 4, "disagree": 0}, "on_each_pair's_order": {"agree": 5, "disagree": 0, "too_close_to_tell": 1}, "mean_difference": 0.0625, "mean_absolute_difference_as_percent_of_the_mean_size": 10.5, "mean_absolute_difference_in_changes_between_members_as_percent_of_their_mean_size": 16.2}}}]}